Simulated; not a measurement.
{"series": "O replaced by 2 X (2.6 per nm², or 1/2 for each (1×1) cell of the unreconstructed face), on bare rutile TiO₂(110)", "what_changes": "the halogen X", "about": "These values are gathered from the members' own records, and the series may have further members that aren't given here. A pair of members is compared in the methods that have both. The methods disagree on it if two put it in opposite orders, each by more than any stated margin, and it's otherwise too close to tell if one is within that margin. Signs are counted likewise. A percentage is null where the mean size is within the margin. Agreement between methods doesn't show that they're right.", "quantities": [{"quantity": "the mean energy of O(surface) + 2 HX(g) → 2 X(surface) + H₂O(g), in eV", "methods_and_checks": ["r²SCAN+rVV10, on the lowest structures that a search on learned potentials and DFT's relaxations found. A mean or a change counts from the starting surface. RPBE, rev-vdW-DF2 and HSE06 are single points on the r²SCAN+rVV10 structures and lattice, and of those only rev-vdW-DF2 has dispersion. The cell keeps the untreated lattice, so a modified layer can be strained. Energies have no zero-point, thermal or spin–orbit terms, and none is a barrier. These values haven't been checked against measurements."], "members": [{"member": "F", "note": "The added atoms lie on the surface, and break none of its back bonds.", "r²SCAN+rVV10": -1.86, "RPBE": -1.28, "rev-vdW-DF2": -1.61, "HSE06": -1.59}, {"member": "Cl", "note": "Back bonds broken in the cell, besides those of the atoms that were exchanged: 1. Added atoms that lie beneath a neighbour: 0.", "r²SCAN+rVV10": -1.11, "RPBE": -0.26, "rev-vdW-DF2": -0.95, "HSE06": -0.74}, {"member": "Br", "note": "Back bonds broken in the cell, besides those of the atoms that were exchanged: 1. Added atoms that lie beneath a neighbour: 0.", "r²SCAN+rVV10": -1.07, "RPBE": -0.12, "rev-vdW-DF2": -0.9, "HSE06": -0.62}], "agreement": {"margin": 0.03, "all methods": {"on_each_member's_sign": {"agree": 3, "disagree": 0}, "on_each_pair's_order": {"agree": 3, "disagree": 0}}, "RPBE against r²SCAN+rVV10": {"on_each_member's_sign": {"agree": 3, "disagree": 0}, "on_each_pair's_order": {"agree": 3, "disagree": 0}, "mean_difference": 0.793, "mean_absolute_difference_as_percent_of_the_mean_size": 58.9, "mean_absolute_difference_in_changes_between_members_as_percent_of_their_mean_size": 46.8}, "rev-vdW-DF2 against r²SCAN+rVV10": {"on_each_member's_sign": {"agree": 3, "disagree": 0}, "on_each_pair's_order": {"agree": 3, "disagree": 0}, "mean_difference": 0.193, "mean_absolute_difference_as_percent_of_the_mean_size": 14.4, "mean_absolute_difference_in_changes_between_members_as_percent_of_their_mean_size": 11.4}, "HSE06 against r²SCAN+rVV10": {"on_each_member's_sign": {"agree": 3, "disagree": 0}, "on_each_pair's_order": {"agree": 3, "disagree": 0}, "mean_difference": 0.363, "mean_absolute_difference_as_percent_of_the_mean_size": 27.0, "mean_absolute_difference_in_changes_between_members_as_percent_of_their_mean_size": 22.8}}}, {"quantity": "the rise of the vacuum level over the slab's inside, in eV", "methods_and_checks": [{"for": ["F"], "about": "r²SCAN+rVV10, on the lowest structures that a search on learned potentials and DFT's relaxations found. A mean or a change counts from the starting surface. RPBE, rev-vdW-DF2 and HSE06 are single points on the r²SCAN+rVV10 structures and lattice, and of those only rev-vdW-DF2 has dispersion. The cell keeps the untreated lattice, so a modified layer can be strained. Energies have no zero-point, thermal or spin–orbit terms, and none is a barrier. These values haven't been checked against measurements."}, {"for": ["Cl", "Br"], "about": "r²SCAN+rVV10, on the lowest structures that a search on learned potentials and DFT's relaxations found. A mean or a change counts from the starting surface. RPBE, rev-vdW-DF2 and HSE06 are single points on the r²SCAN+rVV10 structures and lattice, and of those only rev-vdW-DF2 has dispersion. The cell keeps the untreated lattice, so a modified layer can be strained. Energies have no zero-point, thermal or spin–orbit terms, and none is a barrier. These values haven't been checked against measurements. A rebuilt layer's shift of levels depends on the structure that its search ended in, which all the methods share. In 76 such layers a second search moved it by a mean 22% (0.24 eV) in r²SCAN+rVV10, and by up to 2 eV, with a change of sign. It moved 78 plain overlayers' shifts by a mean 4%, and seven of those by 0.05 to 0.5 eV."}], "members": [{"member": "F", "r²SCAN+rVV10": 0.89, "RPBE": 0.89, "rev-vdW-DF2": 0.85, "HSE06": 0.94}, {"member": "Cl", "r²SCAN+rVV10": 0.92, "RPBE": 0.95, "rev-vdW-DF2": 0.82, "HSE06": 0.94}, {"member": "Br", "r²SCAN+rVV10": 0.78, "RPBE": 0.78, "rev-vdW-DF2": 0.64, "HSE06": 0.81}], "agreement": {"margin": 0.03, "all methods": {"on_each_member's_sign": {"agree": 3, "disagree": 0}, "on_each_pair's_order": {"agree": 2, "disagree": 0, "too_close_to_tell": 1}}, "RPBE against r²SCAN+rVV10": {"on_each_member's_sign": {"agree": 3, "disagree": 0}, "on_each_pair's_order": {"agree": 2, "disagree": 0, "too_close_to_tell": 1}, "mean_difference": 0.01, "mean_absolute_difference_as_percent_of_the_mean_size": 1.2, "mean_absolute_difference_in_changes_between_members_as_percent_of_their_mean_size": 21.4}, "rev-vdW-DF2 against r²SCAN+rVV10": {"on_each_member's_sign": {"agree": 3, "disagree": 0}, "on_each_pair's_order": {"agree": 2, "disagree": 0, "too_close_to_tell": 1}, "mean_difference": -0.0933, "mean_absolute_difference_as_percent_of_the_mean_size": 10.8, "mean_absolute_difference_in_changes_between_members_as_percent_of_their_mean_size": 71.4}, "HSE06 against r²SCAN+rVV10": {"on_each_member's_sign": {"agree": 3, "disagree": 0}, "on_each_pair's_order": {"agree": 2, "disagree": 0, "too_close_to_tell": 1}, "mean_difference": 0.0333, "mean_absolute_difference_as_percent_of_the_mean_size": 3.9, "mean_absolute_difference_in_changes_between_members_as_percent_of_their_mean_size": 21.4}}}, {"quantity": "the energy to take off TiX₄(g), in eV", "methods_and_checks": ["r²SCAN+rVV10. Each value is one local removal from the lowest structure that a search found, with ligands from within 5 Å. What stays behind was only relaxed, so a value is an upper bound, and can jump by several eV between members with the atom that was within reach and how well its hole heals. All the methods share those structures, so their agreement doesn't make such a jump a trend in etching. None has been checked against a measurement. RPBE, rev-vdW-DF2 and HSE06 are single points on the r²SCAN+rVV10 structures and lattice, and of those only rev-vdW-DF2 has dispersion. The cell keeps the untreated lattice, so a modified layer can be strained. Energies have no zero-point, thermal or spin–orbit terms, and none is a barrier."], "members": [{"member": "F", "note": "Bonds cut: 5 Ti–O and 4 Ti–F. It had 1 of its 4 ligands, and took 3 from other atoms.", "r²SCAN+rVV10": 5.1, "RPBE": 1.96, "rev-vdW-DF2": 4.14, "HSE06": 3.93}, {"member": "Cl", "note": "Bonds cut: 5 Ti–O and 5 Ti–Cl. It had 1 of its 4 ligands, and took 3 from other atoms.", "r²SCAN+rVV10": 4.51, "RPBE": 0.79, "rev-vdW-DF2": 3.69, "HSE06": 2.95}, {"member": "Br", "note": "Bonds cut: 5 Ti–O and 5 Ti–Br. It had 1 of its 4 ligands, and took 3 from other atoms.", "r²SCAN+rVV10": 4.2, "RPBE": 0.25, "rev-vdW-DF2": 3.4, "HSE06": 2.47}], "agreement": {"margin": 0.03, "all methods": {"on_each_member's_sign": {"agree": 3, "disagree": 0}, "on_each_pair's_order": {"agree": 3, "disagree": 0}}, "RPBE against r²SCAN+rVV10": {"on_each_member's_sign": {"agree": 3, "disagree": 0}, "on_each_pair's_order": {"agree": 3, "disagree": 0}, "mean_difference": -3.6, "mean_absolute_difference_as_percent_of_the_mean_size": 78.3, "mean_absolute_difference_in_changes_between_members_as_percent_of_their_mean_size": 90.0}, "rev-vdW-DF2 against r²SCAN+rVV10": {"on_each_member's_sign": {"agree": 3, "disagree": 0}, "on_each_pair's_order": {"agree": 3, "disagree": 0}, "mean_difference": -0.86, "mean_absolute_difference_as_percent_of_the_mean_size": 18.7, "mean_absolute_difference_in_changes_between_members_as_percent_of_their_mean_size": 17.8}, "HSE06 against r²SCAN+rVV10": {"on_each_member's_sign": {"agree": 3, "disagree": 0}, "on_each_pair's_order": {"agree": 3, "disagree": 0}, "mean_difference": -1.49, "mean_absolute_difference_as_percent_of_the_mean_size": 32.3, "mean_absolute_difference_in_changes_between_members_as_percent_of_their_mean_size": 62.2}}}]}